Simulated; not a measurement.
{"property": "energy of a planar fault", "host": "V", "host_structure": "bcc", "fault": "coherent twin boundary on (1 1 2)", "condition": "+2% of biaxial strain", "series": ["The coherent twin boundary on (1 1 2) in bcc V, by biaxial strain"], "definition": "The energy is the excess over the perfect crystal, for each unit of the fault's area. The crystal is mirrored across the boundary. As it relaxed, its two sides moved 0.4 Å sideways from the ideal structure's. The strain lies in the fault's plane, and the crystal is free along the normal.", "method": "r²SCAN, with plane waves and PAW, in a periodic cell of 28 atoms with no vacuum, and two boundaries in its 33 Å. Its structure was searched for in the unstrained neutral crystal. The learned potential PET-MAD relaxed 23 shaken starts, of which 15 covered the two sides' translations, and 4 in cells doubled in the plane. r²SCAN relaxed the ideal structure, the potential's lowest and a shake of the best, with the atoms and the cell's third vector free. No atom was added or removed. The best was then shaken and relaxed again with the biaxial strain, so a quite different form that this favours would be missed. The plane waves faded out smoothly about a cutoff of 390 eV, with Gaussian smearing of 0.2 eV, and energies are taken to zero width. It was relaxed on 16×10×2 k-points, and its energy is on 31×19×3. The DFT code's search for lower electronic states ran on each final structure, on the coarser mesh, and included magnetic ones. PBEsol, RPBE and LDA repeated it as single points on r²SCAN's structures, at 360, 360 and 360 eV. The structures were scaled by 0.992 for PBEsol, 1.013 for RPBE and 0.981 for LDA, which brings the pure host to that functional's own volume. There is no spin–orbit coupling, and no vibration or temperature. Neighbours are listed out to 3.15 Å, or to 1.22 times the nearest one's distance if that is more.", "known_errors": "Boundaries of this sort haven't been checked against measurements. Cells half as long again moved 14 faults' energies by 1.2 mJ/m² (0.5%) on average, and at most by 9 (2.5%). A search with about three times the starts changed none of 19 boundaries drawn at random. A metal's expansion is an estimate, corrected by the finer mesh's stress and a guessed stiffness, and can differ by 0.05 Å from its relaxed structure's. The effect of strain or of carriers hasn't been checked against measurements.", "fault_energy_mJ_per_m2": {"r2SCAN": 205, "PBEsol": 225, "RPBE": 202, "LDA": 232}, "agreement": "The methods agree on the sign. They span 30, or 14% of their mean size.", "at_the_fault_r2SCAN": {"energy_for_each_cell_of_the_plane_meV": 145.2, "area_of_that_cell_ang2": 11.34, "on_the_coarser_mesh_mJ_per_m2": 208, "expansion_along_the_normal_ang": 0.03, "nearest_inequivalent_atoms": [{"element": "V", "height_ang": -5.27, "neighbours_ang": "1 V at 2.451, 1 V at 2.460, 4 V at 2.628, 2 V at 2.635, 4 V at 2.978, 1 V at 2.989, 1 V at 3.004", "bader_charge_e": 0.01}, {"element": "V", "height_ang": -4.09, "neighbours_ang": "1 V at 2.426, 1 V at 2.468, 2 V at 2.618, 2 V at 2.630, 2 V at 2.635, 1 V at 2.960, 2 V at 2.971, 2 V at 2.978, 1 V at 3.018", "bader_charge_e": 0.0}, {"element": "V", "height_ang": -2.94, "neighbours_ang": "1 V at 2.451, 1 V at 2.491, 2 V at 2.604, 2 V at 2.618, 2 V at 2.635, 2 V at 2.971, 3 V at 2.980, 1 V at 3.004", "bader_charge_e": 0.0}, {"element": "V", "height_ang": -1.79, "neighbours_ang": "1 V at 2.412, 1 V at 2.426, 2 V at 2.604, 2 V at 2.629, 2 V at 2.635, 1 V at 2.960, 2 V at 2.980, 2 V at 3.015", "bader_charge_e": -0.02}, {"element": "V", "height_ang": -0.58, "neighbours_ang": "1 V at 2.412, 1 V at 2.491, 2 V at 2.629, 2 V at 2.635, 4 V at 2.779, 1 V at 2.979, 2 V at 3.015", "bader_charge_e": 0.01}]}, "perfect_crystal_r2SCAN": {"space_group": "Im-3m (229)", "unstrained_cell_to_which_the_indices_refer": {"a_ang": 2.983, "b_ang": 2.983, "c_ang": 2.983, "alpha": 90.0, "beta": 90.0, "gamma": 90.0}, "bulk_modulus_at_fixed_shape_and_sites_GPa": 193, "stress_xx_yy_zz_GPa_tension_positive": [-0.1, -0.8, 0.0], "atoms": [{"element": "V", "neighbours_ang": "2 V at 2.461, 4 V at 2.620, 2 V at 2.635, 4 V at 2.983, 2 V at 2.989", "bader_charge_e": 0.0}]}, "structure_r2SCAN": {"space_group": "Pnma (62)", "cell_ang": [[2.635, 0.0, 0.0], [0.0, 4.303, 0.0], [0.0, 0.0, 32.776]], "atoms_ang": ["V 1.359 -0.001 -0.009", "V 0.448 2.150 1.162", "V 2.161 -0.001 2.324", "V 1.219 2.150 3.498", "V 0.271 -0.001 4.677", "V 1.963 2.150 5.833", "V 1.043 -0.001 6.976", "V 0.139 2.150 8.188", "V 1.457 -0.001 9.353", "V -0.274 2.150 10.564", "V 0.646 -0.001 11.708", "V 1.589 2.150 12.864", "V -0.099 -0.001 14.043", "V 0.844 2.150 15.217", "V 1.765 -0.001 16.379", "V 0.041 2.150 17.550", "V 0.963 -0.001 18.712", "V 1.906 2.150 19.886", "V 0.218 -0.001 21.065", "V 1.161 2.150 22.221", "V 2.081 -0.001 23.364", "V 0.350 2.150 24.576", "V 1.668 -0.001 25.741", "V 0.763 2.150 26.952", "V 2.478 -0.001 28.096", "V 1.535 2.150 29.252", "V 0.588 -0.001 30.431", "V 2.280 2.150 31.605"]}, "notes_on_the_results": {"doubts": ["For 2 of the structures r²SCAN's search found a state with moments on most atoms of an element, of up to 0.9 μB, and up to 7.5 meV an atom lower. The host isn't a magnet, so that was taken as the functional's error, and the state without spin is given."]}, "run_times": ["r²SCAN relaxation of the perfect crystal, in the DFT code (1 atoms): 14 s on 8 vCPUs (AMD EPYC).", "a search of a boundary's structures on the learned potential PET-MAD (28 atoms): 36 s on 16 vCPUs (AMD EPYC).", "r²SCAN relaxation of a fault, with single points of it and of the perfect crystal, in the DFT code (28 atoms): 4,280 s on 16 vCPUs (AMD EPYC).", "r²SCAN relaxation of a fault under its strain or carriers, with single points of it and of the perfect crystal, in the DFT code, in which at least one calculation stopped for want of memory (28 atoms): 12,242 s on 16 vCPUs (AMD EPYC).", "PBEsol search for the perfect crystal's volume, in the DFT code (1 atoms): 6 s on 8 vCPUs (AMD EPYC).", "PBEsol single points on r²SCAN's structures, in the DFT code (28 atoms): 303 s on 32 vCPUs (AMD EPYC 9755).", "RPBE search for the perfect crystal's volume, in the DFT code (1 atoms): 12 s on 8 vCPUs (Intel Xeon).", "RPBE single points on r²SCAN's structures, in the DFT code (28 atoms): 360 s on 32 vCPUs (AMD EPYC 9755).", "LDA search for the perfect crystal's volume, in the DFT code (1 atoms): 6 s on 8 vCPUs (AMD EPYC).", "LDA single points on r²SCAN's structures, in the DFT code (28 atoms): 237 s on 32 vCPUs (AMD EPYC)."]}